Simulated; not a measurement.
{"series": "Cu clusters on bare bixbyite In₂O₃(111)", "what_changes": "the number of atoms", "about": "These values are gathered from the members' own records, and the series may have further members that aren't given here. A pair of members is compared in the methods that have both. The methods disagree on it if two put it in opposite orders, each by more than any stated margin, and it's otherwise too close to tell if one is within that margin. Signs are counted likewise. A percentage is null where the mean size is within the margin. Agreement between methods doesn't show that they're right.", "quantities": [{"quantity": "binding of the last atom, against a lone adatom, in eV", "methods_and_checks": ["Slab DFT in our DFT code, on the lowest flat and heaped clusters that a search with learned potentials and DFT found. Each semilocal method relaxed those, and any hybrid's or VASP's values are single points. A positive binding is a gain. One that breaks or much stretches a bond of the slab counts as reacted, and is used only where no other was found, or where most clusters react. A cluster is heaped if an atom sits on top of others, or stands over 1.2 Å above one and clearly further from the slab, so an upright one counts. Any other is called flat, and can be tilted, puckered or even three-dimensional. Either may be a saddle. This method missed our own marks against measurements. In r²SCAN+rVV10, dimers' binding on metals had a median error of 47% (0.09 eV; always guessing the measured median gives 34%), too strong in 6 of 14, with the right sign in 10 of 11 changes over 0.1 eV. Lone atoms' binding, nearly all on metals, had a median error of 26% (0.53 eV; always guessing the measured median gives 15%), too strong in 21 of 26, with the right sign in 48 of 62 changes over 0.1 eV. Whether the flat cluster of six is the lower gave the observed wetting in 50 of 59 pairs, and wrongly said 'wets' in 9 and 'does not wet' in 0, while guessing that metals alone are wetted gets 50. No nitride, silica or passivated face was among these. The search can miss a form's lowest cluster, and the slab, its mesh or a sheet's cell can be too small. A search of twice the effort from another seed, on 25 random pairs whose surface mostly stays intact, ended over 0.1 eV lower for 8 of 129 structures and as much higher for 1 (by at most 1.2 eV, or 11% of that one's binding against free atoms). It found 6 forms that the first hadn't, and missed 3. With a denser mesh (and a metal one layer thicker) or a wider sheet, the binding per atom of 12 clusters of four against free atoms moved by at most 0.09 eV (2%). Heaped less flat moved by at most 0.11 eV (10% of its mean size), but for one case whose new search missed the lowest heap, by 2.0 eV."], "members": [{"member": "2 atoms", "note": "Its own record lists doubts.", "r²SCAN+rVV10": -0.27, "PBEsol": -0.68, "rev-vdW-DF2": -0.57, "HSE06+D3(BJ)": -0.07}, {"member": "3 atoms", "note": "Its own record lists doubts.", "r²SCAN+rVV10": 0.59, "PBEsol": 0.5, "rev-vdW-DF2": 0.48}, {"member": "4 atoms", "note": "Its own record lists doubts.", "r²SCAN+rVV10": 0.32, "PBEsol": 0.33, "rev-vdW-DF2": 0.4}, {"member": "5 atoms", "note": "Its own record lists doubts.", "r²SCAN+rVV10": 0.2, "PBEsol": -0.16, "rev-vdW-DF2": -0.23}, {"member": "6 atoms", "note": "Its own record lists doubts.", "r²SCAN+rVV10": 0.51, "PBEsol": 0.46, "rev-vdW-DF2": 0.39}], "agreement": {"margin": 0.05, "all methods": {"on_each_member's_sign": {"agree": 4, "disagree": 1}, "on_each_pair's_order": {"agree": 8, "disagree": 0, "too_close_to_tell": 2}}, "PBEsol against r²SCAN+rVV10": {"on_each_member's_sign": {"agree": 4, "disagree": 1}, "on_each_pair's_order": {"agree": 9, "disagree": 0, "too_close_to_tell": 1}, "mean_difference": -0.18, "mean_absolute_difference_as_percent_of_the_mean_size": 48.7, "mean_absolute_difference_in_changes_between_members_as_percent_of_their_mean_size": 56.7}, "rev-vdW-DF2 against r²SCAN+rVV10": {"on_each_member's_sign": {"agree": 4, "disagree": 1}, "on_each_pair's_order": {"agree": 9, "disagree": 0, "too_close_to_tell": 1}, "mean_difference": -0.176, "mean_absolute_difference_as_percent_of_the_mean_size": 55.0, "mean_absolute_difference_in_changes_between_members_as_percent_of_their_mean_size": 59.6}}}, {"quantity": "energy per atom over the bulk metal, in eV", "methods_and_checks": ["Slab DFT in our DFT code, on the lowest flat and heaped clusters that a search with learned potentials and DFT found. Each semilocal method relaxed those, and any hybrid's or VASP's values are single points. A positive binding is a gain. One that breaks or much stretches a bond of the slab counts as reacted, and is used only where no other was found, or where most clusters react. A cluster is heaped if an atom sits on top of others, or stands over 1.2 Å above one and clearly further from the slab, so an upright one counts. Any other is called flat, and can be tilted, puckered or even three-dimensional. Either may be a saddle. This method missed our own marks against measurements. In r²SCAN+rVV10, dimers' binding on metals had a median error of 47% (0.09 eV; always guessing the measured median gives 34%), too strong in 6 of 14, with the right sign in 10 of 11 changes over 0.1 eV. Lone atoms' binding, nearly all on metals, had a median error of 26% (0.53 eV; always guessing the measured median gives 15%), too strong in 21 of 26, with the right sign in 48 of 62 changes over 0.1 eV. Whether the flat cluster of six is the lower gave the observed wetting in 50 of 59 pairs, and wrongly said 'wets' in 9 and 'does not wet' in 0, while guessing that metals alone are wetted gets 50. No nitride, silica or passivated face was among these. The search can miss a form's lowest cluster, and the slab, its mesh or a sheet's cell can be too small. A search of twice the effort from another seed, on 25 random pairs whose surface mostly stays intact, ended over 0.1 eV lower for 8 of 129 structures and as much higher for 1 (by at most 1.2 eV, or 11% of that one's binding against free atoms). It found 6 forms that the first hadn't, and missed 3. With a denser mesh (and a metal one layer thicker) or a wider sheet, the binding per atom of 12 clusters of four against free atoms moved by at most 0.09 eV (2%). Heaped less flat moved by at most 0.11 eV (10% of its mean size), but for one case whose new search missed the lowest heap, by 2.0 eV."], "members": [{"member": "2 atoms", "note": "Its own record lists doubts.", "r²SCAN+rVV10": 1.41, "PBEsol": 1.39, "rev-vdW-DF2": 1.19}, {"member": "3 atoms", "note": "Its own record lists doubts.", "r²SCAN+rVV10": 1.17, "PBEsol": 1.11, "rev-vdW-DF2": 0.93}, {"member": "4 atoms", "note": "Its own record lists doubts.", "r²SCAN+rVV10": 1.12, "PBEsol": 1.01, "rev-vdW-DF2": 0.83}, {"member": "5 atoms", "note": "Its own record lists doubts.", "r²SCAN+rVV10": 1.11, "PBEsol": 1.05, "rev-vdW-DF2": 0.89}, {"member": "6 atoms", "note": "Its own record lists doubts.", "r²SCAN+rVV10": 1.06, "PBEsol": 0.97, "rev-vdW-DF2": 0.83}], "agreement": {"margin": 0.04, "all methods": {"on_each_member's_sign": {"agree": 5, "disagree": 0}, "on_each_pair's_order": {"agree": 7, "disagree": 0, "too_close_to_tell": 3}}, "PBEsol against r²SCAN+rVV10": {"on_each_member's_sign": {"agree": 5, "disagree": 0}, "on_each_pair's_order": {"agree": 8, "disagree": 0, "too_close_to_tell": 2}, "mean_difference": -0.068, "mean_absolute_difference_as_percent_of_the_mean_size": 5.8, "mean_absolute_difference_in_changes_between_members_as_percent_of_their_mean_size": 27.6}, "rev-vdW-DF2 against r²SCAN+rVV10": {"on_each_member's_sign": {"agree": 5, "disagree": 0}, "on_each_pair's_order": {"agree": 7, "disagree": 0, "too_close_to_tell": 3}, "mean_difference": -0.24, "mean_absolute_difference_as_percent_of_the_mean_size": 20.4, "mean_absolute_difference_in_changes_between_members_as_percent_of_their_mean_size": 21.1}}}, {"quantity": "heaped less flat, for the whole cluster (positive if flat is lower), in eV", "methods_and_checks": ["Slab DFT in our DFT code, on the lowest flat and heaped clusters that a search with learned potentials and DFT found. Each semilocal method relaxed those, and any hybrid's or VASP's values are single points. A positive binding is a gain. One that breaks or much stretches a bond of the slab counts as reacted, and is used only where no other was found, or where most clusters react. A cluster is heaped if an atom sits on top of others, or stands over 1.2 Å above one and clearly further from the slab, so an upright one counts. Any other is called flat, and can be tilted, puckered or even three-dimensional. Either may be a saddle. This method missed our own marks against measurements. In r²SCAN+rVV10, dimers' binding on metals had a median error of 47% (0.09 eV; always guessing the measured median gives 34%), too strong in 6 of 14, with the right sign in 10 of 11 changes over 0.1 eV. Lone atoms' binding, nearly all on metals, had a median error of 26% (0.53 eV; always guessing the measured median gives 15%), too strong in 21 of 26, with the right sign in 48 of 62 changes over 0.1 eV. Whether the flat cluster of six is the lower gave the observed wetting in 50 of 59 pairs, and wrongly said 'wets' in 9 and 'does not wet' in 0, while guessing that metals alone are wetted gets 50. No nitride, silica or passivated face was among these. The search can miss a form's lowest cluster, and the slab, its mesh or a sheet's cell can be too small. A search of twice the effort from another seed, on 25 random pairs whose surface mostly stays intact, ended over 0.1 eV lower for 8 of 129 structures and as much higher for 1 (by at most 1.2 eV, or 11% of that one's binding against free atoms). It found 6 forms that the first hadn't, and missed 3. With a denser mesh (and a metal one layer thicker) or a wider sheet, the binding per atom of 12 clusters of four against free atoms moved by at most 0.09 eV (2%). Heaped less flat moved by at most 0.11 eV (10% of its mean size), but for one case whose new search missed the lowest heap, by 2.0 eV."], "members": [{"member": "3 atoms", "note": "Its own record lists doubts.", "r²SCAN+rVV10": 0.28, "PBEsol": 0.23, "rev-vdW-DF2": 0.07}, {"member": "4 atoms", "note": "Its own record lists doubts.", "r²SCAN+rVV10": -0.22, "PBEsol": -0.28, "rev-vdW-DF2": -0.33, "HSE06+D3(BJ)": -0.35}, {"member": "5 atoms", "note": "Its own record lists doubts.", "r²SCAN+rVV10": 0.06, "PBEsol": -0.13, "rev-vdW-DF2": -0.22}, {"member": "6 atoms", "note": "Its own record lists doubts.", "r²SCAN+rVV10": -0.12, "PBEsol": -0.45, "rev-vdW-DF2": -0.52, "HSE06+D3(BJ)": -0.08}], "agreement": {"margin": 0.05, "all methods": {"on_each_member's_sign": {"agree": 3, "disagree": 1}, "on_each_pair's_order": {"agree": 5, "disagree": 1}}, "PBEsol against r²SCAN+rVV10": {"on_each_member's_sign": {"agree": 3, "disagree": 1}, "on_each_pair's_order": {"agree": 5, "disagree": 1}, "mean_difference": -0.158, "mean_absolute_difference_as_percent_of_the_mean_size": 92.6, "mean_absolute_difference_in_changes_between_members_as_percent_of_their_mean_size": 57.7}, "rev-vdW-DF2 against r²SCAN+rVV10": {"on_each_member's_sign": {"agree": 3, "disagree": 1}, "on_each_pair's_order": {"agree": 5, "disagree": 1}, "mean_difference": -0.25, "mean_absolute_difference_as_percent_of_the_mean_size": 147.1, "mean_absolute_difference_in_changes_between_members_as_percent_of_their_mean_size": 56.0}, "HSE06+D3(BJ) against r²SCAN+rVV10": {"on_each_member's_sign": {"agree": 2, "disagree": 0}, "on_each_pair's_order": {"agree": 1, "disagree": 0}, "mean_difference": -0.045, "mean_absolute_difference_as_percent_of_the_mean_size": 50.0, "mean_absolute_difference_in_changes_between_members_as_percent_of_their_mean_size": 170.0}}}]}